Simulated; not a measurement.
{"series": "Adsorption of pyridine on bare oxides", "what_changes": "the oxide", "about": "These values are gathered from the members' own records, and the series may have further members that aren't given here. A pair of members is compared in the methods that have both. The methods disagree on it if two put it in opposite orders, each by more than any stated margin, and it's otherwise too close to tell if one is within that margin. Signs are counted likewise. A percentage is null where the mean size is within the margin. Agreement between methods doesn't show that they're right.", "quantities": [{"quantity": "adsorption energy, in eV", "methods_and_checks": ["Plane-wave PAW DFT, with one adsorbate in a periodic slab's cell. A learned potential proposed the poses, r²SCAN+rVV10 relaxed the best, and the other functionals took its lowest structure, which they relaxed again on metals and left as it was elsewhere, so another form may be lower in them. Each value is for the lowest structure found in which the adsorbate stays whole, counted from the clean slab and the free adsorbate, and is negative for binding. A member that reacted in every start, or in effect in its lowest structure, is missing. Reactions weren't searched for and no barrier was calculated, so a member with no remark on a lower product may be only metastable too. Members can also differ in their cell, as each one's coverage shows, and unlike surfaces in their slab's thickness and in how fully they're ended."], "members": [{"member": "bare α-Al₂O₃(0001)", "note": "0.7 per nm²; N bonded to the surface's Al at 1.95 Å", "r²SCAN+rVV10": -2.03, "rev-vdW-DF2": -1.88, "RPBE-D3": -1.82, "HSE06-D3": -2.13, "ωB97M-V": -2.03}, {"member": "bare α-quartz SiO₂(0001), closed by siloxane bridges", "note": "0.7 per nm²; no bond to the surface; its class is unchecked against measurements", "r²SCAN+rVV10": -0.4, "rev-vdW-DF2": -0.34, "RPBE-D3": -0.38, "HSE06-D3": -0.46, "ωB97M-V": -0.44}, {"member": "bare anatase TiO₂(101)", "note": "0.9 per nm²; N bonded to the surface's Ti at 2.27 Å", "r²SCAN+rVV10": -1.35, "rev-vdW-DF2": -1.19, "RPBE-D3": -1.14, "HSE06-D3": -1.43, "ωB97M-V": -1.38}, {"member": "bare NiO(100)", "note": "0.7 per nm²; N bonded to the surface's Ni at 2.04 Å; its class is unchecked against measurements", "r²SCAN+rVV10": -1.26, "rev-vdW-DF2": -1.21, "RPBE-D3": -1.15, "HSE06-D3": -1.15}, {"member": "bare Cu₂O(111)", "note": "0.8 per nm²; N bonded to the surface's Cu at 1.88 Å; counted from another form of the clean slab, 0.11 eV below its first in r²SCAN+rVV10", "r²SCAN+rVV10": -1.82, "rev-vdW-DF2": -1.67, "RPBE-D3": -1.78, "HSE06-D3": -1.92, "ωB97M-V": -1.92}, {"member": "bare wurtzite ZnO(10-10)", "note": "0.7 per nm²; N bonded to the surface's Zn at 2.04 Å", "r²SCAN+rVV10": -1.52, "rev-vdW-DF2": -1.38, "RPBE-D3": -1.38, "HSE06-D3": -1.52, "ωB97M-V": -1.5}, {"member": "bare β-Ga₂O₃(010)", "note": "0.7 per nm²; N bonded to the surface's Ga at 2.02 Å; counted from a metastable form of the clean slab", "r²SCAN+rVV10": -2.17, "rev-vdW-DF2": -1.9, "RPBE-D3": -1.72, "HSE06-D3": -2.12, "ωB97M-V": -2.17}, {"member": "bare bixbyite Y₂O₃(111)", "note": "0.5 per nm²; N bonded to the surface's Y at 2.66 Å", "r²SCAN+rVV10": -1.42, "rev-vdW-DF2": -1.23, "RPBE-D3": -1.15, "HSE06-D3": -1.46, "ωB97M-V": -1.49}, {"member": "bare monoclinic ZrO₂(-111)", "note": "0.8 per nm²; N bonded to the surface's Zr at 2.41 Å", "r²SCAN+rVV10": -1.41, "rev-vdW-DF2": -1.27, "RPBE-D3": -1.23, "HSE06-D3": -1.5, "ωB97M-V": -1.47}, {"member": "bare α-MoO₃(010)", "note": "0.8 per nm²; no bond to the surface", "r²SCAN+rVV10": -0.35, "rev-vdW-DF2": -0.28, "RPBE-D3": -0.31, "HSE06-D3": -0.36, "ωB97M-V": -0.36}, {"member": "bare bixbyite In₂O₃(111)", "note": "0.6 per nm²; N bonded to the surface's In at 2.41 Å", "r²SCAN+rVV10": -1.4, "rev-vdW-DF2": -1.15, "RPBE-D3": -1.07, "HSE06-D3": -1.39, "ωB97M-V": -1.42}, {"member": "bare rutile SnO₂(110)", "note": "0.8 per nm²; N bonded to the surface's Sn at 2.25 Å", "r²SCAN+rVV10": -2.06, "rev-vdW-DF2": -1.79, "RPBE-D3": -1.63, "HSE06-D3": -2.07, "ωB97M-V": -2.14}, {"member": "bare hexagonal La₂O₃(0001)", "note": "0.8 per nm²; N bonded to the surface's La at 2.85 Å", "r²SCAN+rVV10": -0.85, "rev-vdW-DF2": -0.69, "RPBE-D3": -0.59, "HSE06-D3": -0.96, "ωB97M-V": -0.88}, {"member": "bare monoclinic HfO₂(-111)", "note": "0.8 per nm²; N bonded to the surface's Hf at 2.37 Å", "r²SCAN+rVV10": -1.52, "rev-vdW-DF2": -1.34, "RPBE-D3": -1.29, "HSE06-D3": -1.56, "ωB97M-V": -1.55}, {"member": "bare monoclinic WO₃(001)", "note": "0.9 per nm²; N bonded to the surface's W at 2.35 Å", "r²SCAN+rVV10": -1.59, "rev-vdW-DF2": -1.37, "RPBE-D3": -1.2, "HSE06-D3": -1.44, "ωB97M-V": -1.56}], "agreement": {"margin": 0.05, "all methods": {"on_each_member's_sign": {"agree": 15, "disagree": 0}, "on_each_pair's_order": {"agree": 80, "disagree": 8, "too_close_to_tell": 17}}, "rev-vdW-DF2 against r²SCAN+rVV10": {"on_each_member's_sign": {"agree": 15, "disagree": 0}, "on_each_pair's_order": {"agree": 91, "disagree": 1, "too_close_to_tell": 13}, "mean_difference": 0.164, "mean_absolute_difference_as_percent_of_the_mean_size": 11.6, "mean_absolute_difference_in_changes_between_members_as_percent_of_their_mean_size": 13.3}, "RPBE-D3 against r²SCAN+rVV10": {"on_each_member's_sign": {"agree": 15, "disagree": 0}, "on_each_pair's_order": {"agree": 85, "disagree": 6, "too_close_to_tell": 14}, "mean_difference": 0.221, "mean_absolute_difference_as_percent_of_the_mean_size": 15.7, "mean_absolute_difference_in_changes_between_members_as_percent_of_their_mean_size": 26.8}, "HSE06-D3 against r²SCAN+rVV10": {"on_each_member's_sign": {"agree": 15, "disagree": 0}, "on_each_pair's_order": {"agree": 88, "disagree": 3, "too_close_to_tell": 14}, "mean_difference": -0.0213, "mean_absolute_difference_as_percent_of_the_mean_size": 4.5, "mean_absolute_difference_in_changes_between_members_as_percent_of_their_mean_size": 14.4}, "ωB97M-V against r²SCAN+rVV10": {"on_each_member's_sign": {"agree": 14, "disagree": 0}, "on_each_pair's_order": {"agree": 80, "disagree": 0, "too_close_to_tell": 11}, "mean_difference": -0.03, "mean_absolute_difference_as_percent_of_the_mean_size": 2.6, "mean_absolute_difference_in_changes_between_members_as_percent_of_their_mean_size": 7.0}}}]}